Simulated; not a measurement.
{"series": "Adsorption of compounds of Al on bare AlN(10-10)", "what_changes": "the ligands", "about": "These values are gathered from the members' own records, and the series may have further members that aren't given here. A pair of members is compared in the methods that have both. The methods disagree on it if two put it in opposite orders, each by more than any stated margin, and it's otherwise too close to tell if one is within that margin. Signs are counted likewise. A percentage is null where the mean size is within the margin. Agreement between methods doesn't show that they're right.", "quantities": [{"quantity": "adsorption energy, in eV", "methods_and_checks": ["Plane-wave PAW DFT, with one adsorbate in a periodic slab's cell. A learned potential proposed the poses, r²SCAN+rVV10 relaxed the best, and the other functionals took its lowest structure, which they relaxed again on metals and left as it was elsewhere, so another form may be lower in them. Each value is for the lowest structure found in which the adsorbate stays whole, counted from the clean slab and the free adsorbate, and is negative for binding. A member that reacted in every start, or in effect in its lowest structure, is missing. Reactions weren't searched for and no barrier was calculated, so a member with no remark on a lower product may be only metastable too. Members can also differ in their cell, as each one's coverage shows, and unlike surfaces in their slab's thickness and in how fully they're ended."], "members": [{"member": "AlCl3", "note": "1.1 per nm²; Al bonded to the surface's Al at 2.44 Å; counted from the monomer, though its vapour can be largely dimers; the search also met a lower product of a reaction, at -4.37 eV in r²SCAN+rVV10; its class is unchecked against measurements", "r²SCAN+rVV10": -4.28, "rev-vdW-DF2": -3.97, "RPBE-D3": -3.9, "HSE06-D3": -4.66, "ωB97M-V": -4.4}, {"member": "AlMe2Cl", "note": "1.1 per nm²; Al bonded to the surface's N at 1.82 Å; counted from the monomer, though its vapour can be largely dimers; the search also met a lower product of a reaction, at -3.80 eV in r²SCAN+rVV10; its class is unchecked against measurements", "r²SCAN+rVV10": -3.48, "rev-vdW-DF2": -3.13, "RPBE-D3": -3.1, "HSE06-D3": -3.73, "ωB97M-V": -3.51}, {"member": "AlMe3", "note": "1.1 per nm²; Al bonded to the surface's N at 1.89 Å; counted from the monomer, though its vapour can be largely dimers; the search also met a lower product of a reaction, at -3.50 eV in r²SCAN+rVV10; its class is unchecked against measurements", "r²SCAN+rVV10": -3.02, "rev-vdW-DF2": -2.71, "RPBE-D3": -2.7, "HSE06-D3": -3.25, "ωB97M-V": -3.05}, {"member": "AlMe2(OiPr)", "note": "0.6 per nm²; O bonded to the surface's Al at 1.81 Å; counted from the monomer, though its vapour can be largely dimers; the search also met a lower product of a reaction, at -4.53 eV in r²SCAN+rVV10; its class is unchecked against measurements", "r²SCAN+rVV10": -4.09, "rev-vdW-DF2": -3.72, "RPBE-D3": -3.69, "HSE06-D3": -4.35, "ωB97M-V": -4.2}, {"member": "AlEt3", "note": "1.1 per nm²; Al bonded to the surface's N at 1.86 Å, with 1 Al–C bond much stretched; counted from the monomer, though its vapour can be largely dimers; the search also met a lower product of a reaction, at -4.03 eV in r²SCAN+rVV10; its class is unchecked against measurements; its own record has a doubt", "r²SCAN+rVV10": -3.55, "rev-vdW-DF2": -3.16, "RPBE-D3": -3.19, "HSE06-D3": -3.88, "ωB97M-V": -3.67}], "agreement": {"margin": 0.05, "all methods": {"on_each_member's_sign": {"agree": 5, "disagree": 0}, "on_each_pair's_order": {"agree": 9, "disagree": 0, "too_close_to_tell": 1}}, "rev-vdW-DF2 against r²SCAN+rVV10": {"on_each_member's_sign": {"agree": 5, "disagree": 0}, "on_each_pair's_order": {"agree": 9, "disagree": 0, "too_close_to_tell": 1}, "mean_difference": 0.346, "mean_absolute_difference_as_percent_of_the_mean_size": 9.4, "mean_absolute_difference_in_changes_between_members_as_percent_of_their_mean_size": 7.0}, "RPBE-D3 against r²SCAN+rVV10": {"on_each_member's_sign": {"agree": 5, "disagree": 0}, "on_each_pair's_order": {"agree": 10, "disagree": 0}, "mean_difference": 0.368, "mean_absolute_difference_as_percent_of_the_mean_size": 10.0, "mean_absolute_difference_in_changes_between_members_as_percent_of_their_mean_size": 5.8}, "HSE06-D3 against r²SCAN+rVV10": {"on_each_member's_sign": {"agree": 5, "disagree": 0}, "on_each_pair's_order": {"agree": 10, "disagree": 0}, "mean_difference": -0.29, "mean_absolute_difference_as_percent_of_the_mean_size": 7.9, "mean_absolute_difference_in_changes_between_members_as_percent_of_their_mean_size": 12.1}, "ωB97M-V against r²SCAN+rVV10": {"on_each_member's_sign": {"agree": 5, "disagree": 0}, "on_each_pair's_order": {"agree": 10, "disagree": 0}, "mean_difference": -0.082, "mean_absolute_difference_as_percent_of_the_mean_size": 2.2, "mean_absolute_difference_in_changes_between_members_as_percent_of_their_mean_size": 8.6}}}]}